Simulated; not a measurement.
{"subject": "Diffusion of H as an interstitial along the Σ5 (310)[001] symmetric tilt boundary of Al3Sc (L12)", "series": ["Interstitials diffusing along the Σ5 (310)[001] symmetric tilt boundary of Al3Sc (L12), in which the moving element changes", "Diffusion of H as an interstitial along grain boundaries of Al3Sc (L12), in which the boundary changes"], "method": "Plane-wave PAW r²SCAN, at a cutoff of 510 eV, with no spin–orbit coupling, zero-point energy, tunnelling or entropy. The periodic cell has 176 sites and one defect, 8.2 Å from its images. Its size is fixed, as are the atoms at its second boundary, 14.6 Å away. The perfect crystal's cell has 108 sites, and meshes that are about as dense. A learned potential proposed the defect's forms and the hops between them, some of several atoms at once, within about 4.5 Å of the boundary. An optimiser of ours then relaxed on r²SCAN's forces the forms that might be lowest, and the forms and saddles of the lowest routes, aiming at 0.03 eV/Å, on 4 k-points and with a Gaussian smearing of 0.25 eV. Those runs had no spin. Hops in which atoms pass from site to site in a ring round the cell, or that take an antisite about half its width from the rest of the defect, were left out. Each relaxed hop was traced from end to end, in steps that move no atom by more than about 0.7 Å, so a short one may have no points but its ends and its top. No frequencies were calculated. Each energy is a single point on 19 k-points, with a search for lower electronic states, extrapolated from a smearing of 0.15 eV. There the program solves a few k-points and interpolates to the rest, and the search's trials take a coarser mesh. The other methods are such single points on r²SCAN's deciding structures, on 19 k-points, scaled to their own volume of Al3Sc: PBEsol (480 eV, lengths × 0.9961) and RPBE (480 eV, lengths × 1.0128). Lengths, charges and moments are r²SCAN's. A route is a chain of hops that carries H on without end, at least partly along the named direction, and its migration barrier is its highest point over that defect's lowest form. Each migration barrier counts from the lowest state in its own cell, so where the boundary binds the mover it can have a higher one than the crystal and still carry more.", "known_errors": "In random cases without a gap, a second search, twice as hard and on another potential, changed the easiest direction's value by 0.03 eV on average (2% of the mean value), and by over 0.1 eV in 4 of 32, and the other direction's by 0.02 eV on average (1% of the mean value), and by over 0.1 eV in 3 of 32. In tests, mostly of metals' grain boundaries, a new search in a cell of about twice the area changed the easiest direction's value by 0.15 eV on average (8% of the mean value), and by over 0.1 eV in 7 of 12, and the other direction's by 0.13 eV on average (6% of the mean value), and by over 0.1 eV in 3 of 11. One ordered boundary or interface at 0 K isn't a real one, which is more disordered and has many routes.", "lab_check": "Too few measurements could be compared to pass or fail our migration barriers in conducting compounds. The mean error of r²SCAN was 1.56 eV for 3 loosely measured activation energies of guests in films of TiN (205% of their size, with all of ours too high). Such measurements disagree widely, and a film may have open gaps between its grains.", "clean_boundary": {"method": "r²SCAN", "crystal": "L12", "sigma": 5, "disorientation_deg": 36.87, "energy_J_m2": 0.948, "excess_volume_A": 0.36, "work_of_separation_J_m2": 2.34, "roomiest_hole_radius_A": 2.33, "roomiest_hole_radius_in_the_bulk_A": 2.04, "repeat_in_coincidence_cells": 1, "found_by": "A search of 14,203 trials on interatomic potentials, ranked by the learned PET-MAD, varied the grains' slide, the boundary's number of atoms and its repeat, at the crystal's composition. r²SCAN relaxed the lowest candidates, and this is the lowest of those that ended soundly, or the simplest that ties with it."}, "in_the_perfect_crystal": [{"defect": "H as an interstitial", "searched": {"PET-MAD": {"starts": 29, "forms": 3, "paths": 35}, "r²SCAN": {"forms": 2, "paths": 2, "further_tops_looked_at": 2}}, "forms": [{"form": "A", "H": {"neighbours_A": {"Al": [1.8, 1.81], "Sc": [2.07, 2.08]}, "next_atom_beyond_those_A": 2.59, "Voronoi_volume_A3": 9.4, "Bader_charge_e": -1.1}, "over_the_lowest_form_eV": {"r²SCAN": 0.0}}, {"form": "B", "H": {"neighbours_A": {"Al": [1.83, 1.84, 1.84], "Sc": [1.92]}, "next_atom_beyond_those_A": 3.21, "Voronoi_volume_A3": 10.1, "Bader_charge_e": -1.16}, "over_the_lowest_form_eV": {"r²SCAN": 0.0}}], "main_hops": [{"hop": 1, "between_forms": ["A", "A"], "atoms_that_move_A": [["H", 0.9]], "H_at_the_top": {"neighbours_A": {"Al": [1.84, 2.13, 2.14, 2.41], "Sc": [2.03, 2.04]}, "next_atom_beyond_those_A": 3.38, "Voronoi_volume_A3": 9.1, "Bader_charge_e": -1.15}, "top_over_its_two_ends_eV": {"r²SCAN": [0.03, 0.03]}, "top_over_the_lowest_form_eV": {"r²SCAN": 0.03}}, {"hop": 2, "between_forms": ["B", "A"], "atoms_that_move_A": [["H", 1.32]], "H_at_the_top": {"neighbours_A": {"Al": [1.73, 1.73], "Sc": [1.94]}, "next_atom_beyond_those_A": 2.43, "Voronoi_volume_A3": 10.1, "Bader_charge_e": -1.05}, "top_over_its_two_ends_eV": {"r²SCAN": [0.15, 0.16]}, "top_over_the_lowest_form_eV": {"r²SCAN": 0.16}}], "lowest_route_in_any_direction": {"hops_in_a_repeat": 5, "repeat_A": 4.09, "highest_hop": 2, "migration_barrier_eV": {"r²SCAN": 0.16, "PBEsol": 0.2, "RPBE": 0.14}}}], "at_the_boundary": [{"defect": "H as an interstitial", "searched": {"PET-MAD": {"starts": 134, "forms": 76, "paths": 684}, "r²SCAN": {"forms": 21, "paths": 16, "further_tops_looked_at": 32}}, "forms": [{"form": "A", "H": {"height_A": 2.26, "neighbours_A": {"Al": [1.87], "Sc": [2.04, 2.16, 2.18]}, "next_atom_beyond_those_A": 2.57, "Voronoi_volume_A3": 10.9}, "over_the_lowest_form_eV": {"r²SCAN": 0.0}}, {"form": "B", "H": {"height_A": 1.26, "neighbours_A": {"Al": [1.87], "Sc": [2.1, 2.17, 2.18]}, "next_atom_beyond_those_A": 2.73, "Voronoi_volume_A3": 11.7}, "over_the_lowest_form_eV": {"r²SCAN": 0.04}}, {"form": "C", "H": {"height_A": 2.05, "neighbours_A": {"Al": [1.85, 1.97], "Sc": [1.91, 1.95]}, "next_atom_beyond_those_A": 3.2, "Voronoi_volume_A3": 11.1}, "over_the_lowest_form_eV": {"r²SCAN": 0.04}}, {"form": "D", "H": {"height_A": 1.73, "neighbours_A": {"Al": [1.8], "Sc": [1.95, 1.97]}, "next_atom_beyond_those_A": 2.43, "Voronoi_volume_A3": 11.5}, "over_the_lowest_form_eV": {"r²SCAN": 0.05}}, {"form": "E", "H": {"height_A": 0.03, "neighbours_A": {"Al": [1.84, 2.49], "Sc": [1.99, 2.16, 2.17]}, "next_atom_beyond_those_A": 2.88, "Voronoi_volume_A3": 10.8}, "over_the_lowest_form_eV": {"r²SCAN": 0.14}}, {"form": "F", "H": {"height_A": 0.47, "neighbours_A": {"Al": [1.82, 1.94], "Sc": [1.93, 1.97]}, "next_atom_beyond_those_A": 3.25, "Voronoi_volume_A3": 11.1}, "over_the_lowest_form_eV": {"r²SCAN": 0.24}}, {"form": "G", "H": {"height_A": 0.8, "neighbours_A": {"Al": [1.76, 1.98, 2.17, 2.24], "Sc": [1.98]}, "next_atom_beyond_those_A": 3.18, "Voronoi_volume_A3": 10.4}, "over_the_lowest_form_eV": {"r²SCAN": 0.52}}, {"form": "H", "H": {"height_A": 2.97, "neighbours_A": {"Al": [1.92, 1.93, 2.36, 2.4], "Sc": [2.06, 2.19]}, "next_atom_beyond_those_A": 3.15, "Voronoi_volume_A3": 9.6}, "over_the_lowest_form_eV": {"r²SCAN": 0.57}}, {"form": "I", "H": {"height_A": 3.76, "neighbours_A": {"Al": [1.82, 1.84], "Sc": [2.07, 2.08]}, "next_atom_beyond_those_A": 2.61, "Voronoi_volume_A3": 9.6}, "over_the_lowest_form_eV": {"r²SCAN": 0.59}}, {"form": "J", "H": {"height_A": 3.45, "neighbours_A": {"Al": [1.82, 1.87, 1.89], "Sc": [1.92]}, "next_atom_beyond_those_A": 3.03, "Voronoi_volume_A3": 10.2}, "over_the_lowest_form_eV": {"r²SCAN": 0.6}}], "main_hops": [{"hop": 1, "between_forms": ["B", "E"], "atoms_that_move_A": [["H", 2.47]], "H_at_the_top": {"height_A": 0.37, "neighbours_A": {"Al": [1.81], "Sc": [1.9, 1.96]}, "next_atom_beyond_those_A": 2.62, "Voronoi_volume_A3": 11.5}, "top_over_its_two_ends_eV": {"r²SCAN": [0.28, 0.18]}, "top_over_the_lowest_form_eV": {"r²SCAN": 0.31}}, {"hop": 2, "between_forms": ["H", "J"], "atoms_that_move_A": [["H", 1.83]], "H_at_the_top": {"height_A": 3.08, "neighbours_A": {"Al": [1.72, 1.79], "Sc": [1.93]}, "next_atom_beyond_those_A": 2.56, "Voronoi_volume_A3": 10.4}, "top_over_its_two_ends_eV": {"r²SCAN": [0.17, 0.15]}, "top_over_the_lowest_form_eV": {"r²SCAN": 0.74}}, {"hop": 3, "between_forms": ["D", "I"], "atoms_that_move_A": [["H", 2.71]], "H_at_the_top": {"height_A": 3.28, "neighbours_A": {"Al": [1.75, 1.76, 2.23], "Sc": [1.95]}, "next_atom_beyond_those_A": 2.74, "Voronoi_volume_A3": 10.0}, "top_over_its_two_ends_eV": {"r²SCAN": [0.73, 0.19]}, "top_over_the_lowest_form_eV": {"r²SCAN": 0.78}}, {"hop": 4, "between_forms": ["F", "G"], "atoms_that_move_A": [["H", 1.84]], "H_at_the_top": {"height_A": 0.19, "neighbours_A": {"Al": [1.73, 1.89], "Sc": [1.96]}, "next_atom_beyond_those_A": 2.35, "Voronoi_volume_A3": 10.9}, "top_over_its_two_ends_eV": {"r²SCAN": [0.55, 0.27]}, "top_over_the_lowest_form_eV": {"r²SCAN": 0.79}}, {"hop": 5, "between_forms": ["H", "G"], "atoms_that_move_A": [["H", 2.62]], "H_at_the_top": {"height_A": 2.25, "neighbours_A": {"Al": [1.77, 1.79], "Sc": [2.02]}, "next_atom_beyond_those_A": 2.33, "Voronoi_volume_A3": 10.3}, "top_over_its_two_ends_eV": {"r²SCAN": [0.23, 0.28]}, "top_over_the_lowest_form_eV": {"r²SCAN": 0.8}}], "lowest_route_along_[001]": {"hops_in_a_repeat": 2, "repeat_A": {"[001]": 4.09, "[1-30]": 0.0}, "highest_hop": 1, "migration_barrier_eV": {"r²SCAN": 0.31, "PBEsol": 0.32, "RPBE": 0.27}}, "lowest_route_along_[1-30]": {"hops_in_a_repeat": 12, "repeat_A": {"[001]": 0.0, "[1-30]": 12.92}, "highest_hop": 5, "migration_barrier_eV": {"r²SCAN": 0.8, "PBEsol": 0.78, "RPBE": 0.72}}}], "result": {"in the perfect crystal": {"migration_barrier_eV": {"r²SCAN": 0.16, "PBEsol": 0.2, "RPBE": 0.14}}, "along [001]": {"migration_barrier_eV": {"r²SCAN": 0.31, "PBEsol": 0.32, "RPBE": 0.27}}, "along [1-30]": {"migration_barrier_eV": {"r²SCAN": 0.8, "PBEsol": 0.78, "RPBE": 0.72}}, "segregation_energy_eV_negative_if_bound": {"r²SCAN": -0.74, "PBEsol": -0.71, "RPBE": -0.67}, "easiest_top_over_the_lowest_state_in_the_perfect_crystal_eV": {"r²SCAN": -0.42, "PBEsol": -0.39, "RPBE": -0.39}, "easiest_direction_less_the_perfect_crystal_eV": {"r²SCAN": 0.16, "PBEsol": 0.12, "RPBE": 0.13}, "agreement": "The methods agree on the sign. In r²SCAN, PBEsol and RPBE the migration barrier is higher along the boundary. They span 0.04 eV, or 25% of the largest.", "with_the_segregation_energy_counted": {"about": "That difference plus the segregation energy is the change in the activation energy of the flux that this defect carries, while it's dilute and in equilibrium with the perfect crystal. A strongly bound one soon fills its sites, and then gains less. Another defect may carry more.", "easiest_direction_less_the_perfect_crystal_eV": {"r²SCAN": -0.58, "PBEsol": -0.59, "RPBE": -0.54}, "agreement": "The methods agree on the sign. In r²SCAN, PBEsol and RPBE that flux has a lower activation energy along the boundary. They span 0.05 eV, or 8% of the largest."}, "log10_rates": {"about": "The common logarithm of (kT/h) exp(−E/kT), per second, with that migration barrier as E. The prefactor is assumed, and entropies and correlation are left out, so it may be off by a few powers of ten. It's for a defect that is already there.", "at_100_C": {"easiest direction": {"r²SCAN": 8.7, "PBEsol": 8.6, "RPBE": 9.2, "spread": 0.6}, "perfect crystal": {"r²SCAN": 10.7, "PBEsol": 10.2, "RPBE": 11.0, "spread": 0.8}}, "at_400_C": {"easiest direction": {"r²SCAN": 10.8, "PBEsol": 10.8, "RPBE": 11.1, "spread": 0.3}, "perfect crystal": {"r²SCAN": 11.9, "PBEsol": 11.6, "RPBE": 12.1, "spread": 0.5}}}}, "structures": {"of": "H as an interstitial, at the boundary, relaxed in r²SCAN", "cell_A": [[8.1732, 0.0, 0.0], [4.0866, 12.923, 0.0], [0.0, 0.0, 29.1493]], "boundary_at_z_A": 14.57, "symbols": "Al Al Al Al Al Sc Al Al Sc Al Sc Al Al Al Al Al Al Sc Al Al Sc Al Sc Al Al Al Sc Al Al Al Al Sc Al Al Sc Al Al Al Al Sc Al Al Al Sc Al Al Sc Al Al Al Sc Al Al Al Al Sc Al Al Sc Al Sc Al Al Al Al Al Al Sc Al Al Sc Al Al Al Al Sc Al Al Sc Al Al Al Sc Al Al Al Al Sc Al Al Sc Al Al Al Sc Al Al Al Al Sc Al Al Sc Al Al Al Al Sc Al Al Sc Al Al Al Al Sc Al Al Al Sc Al Al Sc Al Al Al Sc Al Al Al Al Sc Al Al Sc Al Sc Al Al Al Al Al Al Sc Al Al Sc Al Al Al Al Sc Al Al Sc Al Al Al Sc Al Al Al Al Sc Al Al Sc Al Al Al Sc Al Al Al Al Sc H", "lowest_form_A": [[3.06, 8.68, 0.65], [3.06, 2.18, 0.86], [1.02, 6.67, 1.2], [1.02, 0.28, 1.24], [3.06, 4.71, 1.86], [3.06, 11.27, 1.95], [3.06, 8.88, 27.26], [3.06, 2.26, 27.37], [1.02, 10.69, 28.38], [3.06, 12.73, 28.6], [1.02, 3.98, 28.72], [3.06, 6.12, 28.77], [7.15, 8.68, 0.65], [7.15, 2.18, 0.86], [5.11, 6.67, 1.2], [5.11, 0.28, 1.24], [7.15, 4.71, 1.86], [7.15, 11.27, 1.95], [7.15, 8.88, 27.26], [7.15, 2.26, 27.37], [5.11, 10.69, 28.38], [7.15, 12.73, 28.6], [5.11, 3.98, 28.72], [7.15, 6.12, 28.77], [1.02, 9.31, 2.43], [1.02, 2.92, 2.5], [3.06, 7.36, 3.22], [3.06, 0.92, 3.26], [1.02, 11.91, 3.85], [1.02, 5.43, 3.85], [3.06, 9.95, 4.49], [3.06, 3.52, 4.54], [1.02, 8.02, 5.14], [1.02, 1.57, 5.15], [3.06, 12.55, 5.79], [3.07, 6.08, 5.81], [1.02, 10.6, 6.44], [1.02, 4.15, 6.46], [3.06, 2.2, 7.11], [3.06, 8.66, 7.1], [1.02, 0.27, 7.74], [1.02, 6.73, 7.73], [3.06, 11.25, 8.37], [3.06, 4.79, 8.41], [1.02, 9.3, 9.04], [1.02, 2.85, 9.06], [3.06, 0.9, 9.68], [3.05, 7.36, 9.72], [1.01, 11.9, 10.31], [1.02, 5.47, 10.35], [3.07, 9.98, 10.9], [3.06, 3.45, 11.02], [1.02, 1.54, 11.65], [1.1, 8.07, 11.74], [3.06, 12.5, 12.32], [3.07, 6.03, 12.35], [1.0, 4.07, 12.7], [1.03, 10.67, 12.8], [3.06, 2.25, 13.8], [1.02, 0.2, 14.03], [3.08, 8.94, 14.17], [1.02, 6.8, 14.19], [1.03, 4.24, 15.24], [1.02, 10.75, 15.45], [3.05, 6.25, 15.8], [3.06, 12.65, 15.82], [1.02, 8.21, 16.44], [1.02, 1.65, 16.53], [3.06, 3.61, 17.02], [3.06, 10.0, 17.09], [1.02, 5.56, 17.8], [1.02, 12.0, 17.84], [3.06, 1.01, 18.43], [3.06, 7.49, 18.44], [1.02, 2.97, 19.07], [1.02, 9.4, 19.12], [3.06, 4.91, 19.73], [3.06, 11.36, 19.74], [1.02, 0.38, 20.37], [1.02, 6.84, 20.4], [3.06, 2.32, 21.02], [3.06, 8.77, 21.05], [1.02, 4.26, 21.69], [1.02, 10.72, 21.69], [3.06, 12.65, 22.31], [3.06, 6.2, 22.32], [1.02, 1.68, 22.95], [1.02, 8.14, 23.0], [3.06, 3.63, 23.62], [3.07, 10.07, 23.65], [1.02, 12.03, 24.25], [1.02, 5.56, 24.32], [3.06, 1.02, 24.88], [3.07, 7.46, 24.94], [1.02, 2.96, 25.49], [1.02, 9.48, 25.59], [3.06, 11.4, 26.23], [3.07, 4.86, 26.34], [1.02, 0.44, 26.9], [1.02, 6.9, 26.94], [5.11, 9.31, 2.43], [5.11, 2.92, 2.5], [7.15, 7.36, 3.21], [7.15, 0.92, 3.26], [5.11, 11.91, 3.85], [5.11, 5.43, 3.85], [7.15, 9.95, 4.49], [7.15, 3.52, 4.54], [5.11, 8.02, 5.14], [5.11, 1.57, 5.15], [7.15, 12.55, 5.79], [7.15, 6.08, 5.8], [5.11, 10.6, 6.44], [5.11, 4.15, 6.46], [7.15, 2.2, 7.11], [7.15, 8.67, 7.09], [5.11, 0.27, 7.74], [5.11, 6.72, 7.73], [7.15, 11.24, 8.38], [7.15, 4.78, 8.4], [5.11, 9.29, 9.04], [5.1, 2.85, 9.06], [7.15, 0.9, 9.68], [7.16, 7.35, 9.67], [5.12, 11.9, 10.31], [5.11, 5.48, 10.34], [7.14, 9.9, 10.95], [7.15, 3.46, 11.01], [5.11, 1.54, 11.65], [5.0, 8.06, 11.74], [7.15, 12.48, 12.33], [7.14, 6.12, 12.32], [5.12, 4.07, 12.69], [5.08, 10.7, 12.81], [7.15, 2.24, 13.8], [5.11, 0.2, 14.03], [7.14, 8.95, 14.19], [5.09, 6.77, 14.23], [5.1, 4.22, 15.24], [5.1, 10.75, 15.45], [7.16, 6.26, 15.79], [7.15, 12.64, 15.81], [5.11, 8.22, 16.45], [5.11, 1.65, 16.53], [7.15, 3.61, 17.01], [7.15, 10.01, 17.1], [5.11, 5.56, 17.79], [5.11, 12.0, 17.84], [7.15, 1.01, 18.43], [7.15, 7.49, 18.43], [5.11, 2.97, 19.07], [5.11, 9.4, 19.12], [7.15, 4.91, 19.73], [7.15, 11.36, 19.74], [5.11, 0.38, 20.37], [5.11, 6.84, 20.4], [7.15, 2.32, 21.02], [7.15, 8.77, 21.05], [5.11, 4.26, 21.69], [5.11, 10.72, 21.69], [7.15, 12.65, 22.31], [7.15, 6.2, 22.32], [5.11, 1.68, 22.95], [5.11, 8.14, 23.0], [7.15, 3.63, 23.62], [7.15, 10.07, 23.65], [5.11, 12.03, 24.25], [5.11, 5.56, 24.32], [7.15, 1.02, 24.88], [7.15, 7.46, 24.94], [5.11, 2.96, 25.49], [5.11, 9.48, 25.59], [7.15, 11.4, 26.23], [7.15, 4.86, 26.34], [5.11, 0.44, 26.9], [5.11, 6.9, 26.94], [-1.4, 8.25, 12.32]], "top_of_the_easiest_route_A": [[3.06, 8.68, 0.65], [3.06, 2.18, 0.86], [1.02, 6.67, 1.2], [1.02, 0.28, 1.24], [3.06, 4.71, 1.86], [3.06, 11.27, 1.95], [3.06, 8.88, 27.26], [3.06, 2.26, 27.37], [1.02, 10.69, 28.38], [3.06, 12.73, 28.6], [1.02, 3.98, 28.72], [3.06, 6.12, 28.77], [7.15, 8.68, 0.65], [7.15, 2.18, 0.86], [5.11, 6.67, 1.2], [5.11, 0.28, 1.24], [7.15, 4.71, 1.86], [7.15, 11.27, 1.95], [7.15, 8.88, 27.26], [7.15, 2.26, 27.37], [5.11, 10.69, 28.38], [7.15, 12.73, 28.6], [5.11, 3.98, 28.72], [7.15, 6.12, 28.77], [1.02, 9.31, 2.43], [1.02, 2.92, 2.5], [3.06, 7.36, 3.22], [3.06, 0.92, 3.25], [1.02, 11.91, 3.85], [1.02, 5.43, 3.85], [3.06, 9.96, 4.49], [3.06, 3.52, 4.54], [1.02, 8.02, 5.14], [1.02, 1.57, 5.15], [3.06, 12.55, 5.79], [3.06, 6.09, 5.81], [1.02, 10.61, 6.43], [1.02, 4.16, 6.46], [3.06, 2.21, 7.11], [3.06, 8.66, 7.1], [1.02, 0.28, 7.73], [1.01, 6.73, 7.74], [3.06, 11.25, 8.37], [3.06, 4.8, 8.41], [1.01, 9.3, 9.04], [1.01, 2.86, 9.06], [3.06, 0.9, 9.68], [3.06, 7.37, 9.74], [1.01, 11.91, 10.3], [1.01, 5.48, 10.35], [3.06, 9.96, 10.91], [3.06, 3.46, 11.0], [1.01, 1.53, 11.66], [1.01, 8.07, 11.76], [3.06, 12.48, 12.32], [3.05, 6.03, 12.36], [1.0, 4.06, 12.66], [1.02, 10.67, 12.79], [3.06, 2.23, 13.77], [1.02, 0.17, 14.03], [3.06, 8.94, 14.16], [1.01, 6.84, 14.18], [1.0, 4.28, 15.22], [1.02, 10.74, 15.44], [3.06, 6.24, 15.78], [3.08, 12.66, 15.82], [1.03, 8.2, 16.44], [1.04, 1.66, 16.54], [3.09, 3.62, 17.09], [3.06, 10.0, 17.08], [1.02, 5.55, 17.78], [1.03, 12.0, 17.83], [3.08, 1.01, 18.44], [3.07, 7.48, 18.43], [1.02, 2.97, 19.09], [1.03, 9.4, 19.11], [3.07, 4.9, 19.73], [3.07, 11.35, 19.73], [1.03, 0.37, 20.37], [1.03, 6.83, 20.39], [3.07, 2.32, 21.02], [3.07, 8.77, 21.05], [1.02, 4.26, 21.69], [1.03, 10.71, 21.69], [3.07, 12.65, 22.31], [3.07, 6.2, 22.32], [1.03, 1.67, 22.95], [1.03, 8.13, 23.0], [3.07, 3.62, 23.62], [3.07, 10.07, 23.64], [1.02, 12.03, 24.25], [1.02, 5.56, 24.32], [3.07, 1.02, 24.88], [3.07, 7.46, 24.94], [1.02, 2.96, 25.49], [1.02, 9.48, 25.59], [3.07, 11.4, 26.23], [3.07, 4.86, 26.34], [1.02, 0.44, 26.9], [1.02, 6.9, 26.94], [5.11, 9.31, 2.43], [5.11, 2.92, 2.5], [7.15, 7.36, 3.22], [7.15, 0.92, 3.25], [5.11, 11.91, 3.85], [5.11, 5.43, 3.85], [7.15, 9.96, 4.49], [7.15, 3.52, 4.53], [5.11, 8.02, 5.14], [5.11, 1.57, 5.15], [7.15, 12.55, 5.79], [7.15, 6.09, 5.81], [5.1, 10.6, 6.44], [5.1, 4.16, 6.46], [7.15, 2.21, 7.1], [7.15, 8.66, 7.1], [5.1, 0.28, 7.73], [5.1, 6.73, 7.74], [7.14, 11.25, 8.37], [7.14, 4.8, 8.41], [5.1, 9.3, 9.04], [5.1, 2.86, 9.06], [7.15, 0.9, 9.67], [7.14, 7.37, 9.73], [5.1, 11.9, 10.3], [5.1, 5.48, 10.35], [7.14, 9.96, 10.91], [7.14, 3.46, 10.99], [5.11, 1.53, 11.64], [5.1, 8.07, 11.76], [7.15, 12.48, 12.32], [7.14, 6.04, 12.35], [5.1, 4.05, 12.68], [5.1, 10.67, 12.79], [7.12, 2.24, 13.77], [5.11, 0.19, 14.03], [7.14, 8.95, 14.15], [5.1, 6.79, 14.19], [5.09, 4.23, 15.23], [5.11, 10.74, 15.44], [7.15, 6.27, 15.78], [7.16, 12.62, 15.82], [5.11, 8.2, 16.44], [5.11, 1.66, 16.53], [7.15, 3.61, 16.99], [7.15, 10.0, 17.08], [5.12, 5.56, 17.8], [5.11, 11.99, 17.84], [7.15, 1.01, 18.43], [7.16, 7.49, 18.43], [5.12, 2.97, 19.08], [5.11, 9.4, 19.11], [7.16, 4.9, 19.73], [7.16, 11.35, 19.73], [5.11, 0.37, 20.37], [5.11, 6.84, 20.39], [7.16, 2.32, 21.02], [7.16, 8.77, 21.05], [5.11, 4.26, 21.69], [5.11, 10.71, 21.69], [7.16, 12.65, 22.31], [7.16, 6.2, 22.32], [5.11, 1.67, 22.95], [5.11, 8.13, 23.0], [7.16, 3.63, 23.62], [7.16, 10.07, 23.64], [5.11, 12.03, 24.25], [5.11, 5.56, 24.32], [7.16, 1.02, 24.88], [7.16, 7.46, 24.94], [5.11, 2.96, 25.49], [5.11, 9.48, 25.59], [7.15, 11.4, 26.23], [7.15, 4.86, 26.34], [5.11, 0.44, 26.9], [5.11, 6.9, 26.94], [1.54, 2.57, 14.94]]}, "run_times": ["search for forms and paths on the learned potential PET-MAD (177 atoms): 7,822 s on 16 vCPUs (AMD EPYC).", "r²SCAN relaxations of forms, paths and saddles in the DFT code, 56 runs (109 to 177 atoms): 132 to 4,357 s each on 8 vCPUs (AMD EPYC, Intel Xeon).", "search for forms and paths on the learned potential PET-MAD, 16 runs (109 to 177 atoms): 3 to 908 s each on 8 vCPUs (AMD EPYC, Intel Xeon).", "r²SCAN single point, with a search for lower electronic states, in the DFT code, 16 runs (176 to 177 atoms): 47 to 65 s each on one H100.", "PBEsol stresses of the perfect crystal, for its lattice, in the DFT code (4 atoms): 5 s on 16 vCPUs (AMD EPYC).", "PBEsol single point, with a search for lower electronic states, in the DFT code, 5 runs (177 atoms): 25 to 32 s each on one H100.", "RPBE stresses of the perfect crystal, for its lattice, in the DFT code (4 atoms): 5 s on 16 vCPUs (AMD EPYC).", "RPBE single point, with a search for lower electronic states, in the DFT code, 5 runs (177 atoms): 27 to 41 s each on one H100.", "r²SCAN single point, with a search for lower electronic states, in the DFT code, in which at least one calculation stopped for want of memory: 87 s on 16 vCPUs (AMD EPYC 9R45).", "PBEsol single point, with a search for lower electronic states, in the DFT code (176 atoms): 1,285 s on 16 vCPUs (Intel Xeon).", "RPBE single point, with a search for lower electronic states, in the DFT code (176 atoms): 1,387 s on 16 vCPUs (Intel Xeon).", "r²SCAN single point, with a search for lower electronic states, in the DFT code, 5 runs (108 to 109 atoms): 245 to 808 s each on 8 vCPUs (AMD EPYC, Intel Xeon).", "PBEsol single point, with a search for lower electronic states, in the DFT code, 4 runs (108 to 109 atoms): 77 to 115 s each on 8 vCPUs (AMD EPYC).", "RPBE single point, with a search for lower electronic states, in the DFT code, 4 runs (108 to 109 atoms): 118 to 518 s each on 8 vCPUs (AMD EPYC, Intel Xeon)."]}